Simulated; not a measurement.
{"series": "N₂ molecules in amorphous In–Ga–Zn oxide (In:Ga:Zn = 1:2:1)", "what_changes": "the site", "about": "These values are gathered from the members' own records, and the series may have further members that aren't given here. A pair of members is compared in the methods that have both. The methods disagree on it if two put it in opposite orders, each by more than any stated margin, and it's otherwise too close to tell if one is within that margin. Signs are counted likewise. A percentage is null where the mean size is within the margin. Agreement between methods doesn't show that they're right.", "quantities": [{"quantity": "the barrier of the lowest hop found at charge 0 (N₂ moves to another place), in eV", "methods_and_checks": ["Plane-wave PAW DFT in our DFT code, in periodic amorphous cells of about 72 metal atoms that a learned potential quenched and r²SCAN relaxed. r²SCAN found the structures, and the hybrids are single points there. DD-PBE0 has 1/ε∞ of exact exchange, and HISS is a double range-separated hybrid. Each site is an O that was chosen beside its cell's widest void. \"HSE06, relaxed\" is no single point, but has each structure converged again in HSE06. At each charge DFT relaxed starting structures about the site. Where a first round of those gave a form of the wanted sort, with an even number of electrons, a learned potential proposed more. The lowest form of that sort was taken, which needn't be the lowest in the cell. Where hops were searched, it then settled, step by step, into any lower minimum that it reaches with its charge kept, either over less than 0.2 eV or, if that minimum is no hop away, by a way no higher than its lowest hop. The film wasn't annealed about it. Only whole, neutral N₂ was searched. The first starts lay within about 3.5 Å of the chosen O, and were followed wherever they relaxed to. No dispersion correction was added, which would lower a molecule's energy in the film. Its turning and rattling are treated as harmonic vibrations, which is crude in a wide void. A hop moves the defect by over 1.5 Å, or changes which anions are bonded to each other. It keeps its charge all the way, and in r²SCAN has a barrier back of at least 0.15 eV. Ways on which the charge leaves for a band weren't aimed at, and don't count. A hop may only cross the void that it's in, and leaving that can take several times as much, so the lowest doesn't show how mobile it is. It starts beside its cell's widest void, so the barriers to leaving that are probably higher than those between narrower places. A hop's barrier is r²SCAN's highest saddle over the start, with no zero-point energy or correction for images. Where it has several, those within 0.1 eV of that one were tested too, and some lower ones, as where its prefactor is large. Its rate adds the waiting time over any of them that lengthens the wait by a quarter or more in some method. An untested one may still be the slowest. A rate is along that one way, and counts no time in any minimum but the start. A hop's end may fall further. A single hop may be undone, so these aren't the activation energies of diffusion. A hop is a site's lowest of its sort in r²SCAN, even where the defect would sooner ionise. A site has no value where none of that sort was converged, and may have none where its search suggests a lower one, so those that have one needn't be typical. Nor has it one in a method in which the hop is shallow, with a filled level at its start or a counted saddle over the conduction edge or within 0.3 eV of it. Of a site's hops that end with the same sort of bonds among anions, only the lowest counts, and none does where a lower way was left unjoined. At 14 sites of seven such defects in two compositions, r²SCAN's search was repeated with about twice the starts and paths. Two, of F and Cl in an O's place, found lower starts and hadn't ended. Of the others' 14 lowest barriers, eight stayed within 0.05 eV, and six fell, by 3 to 23%, so a lower hop is often missed. Converged again in cells four times as large, in r²SCAN at the lower cutoff, 13 barriers moved by 0.06 eV (root mean square; 4% of their mean), and one of them by about 20%. Another, which moves 26 atoms, didn't converge there. At the same structures, 94 r²SCAN barriers, none of them O₂'s, differed in VASP by 0.05 eV (root mean square; 4% of their mean), and the oxide ion's by 9%. Against the RPA at the same structures, 131 barriers of F, Cl, N₂ and the oxide ion differed by 8% in r²SCAN, 4% in HSE06, 5% in DD-PBE0 and 14% in HISS (root mean squares, over their mean of 1.3 eV). These defects' prefactors weren't tested, and nor was the harmonic approximation. We know of no measured barrier or rate that is surely this defect's, so these values are unchecked."], "members": [{"member": "cell 1, site 104", "r²SCAN": 2.17, "HSE06": 2.3, "DD-PBE0": 2.31, "HISS": 2.36, "HSE06, relaxed": 2.3}, {"member": "cell 2, site 126", "r²SCAN": 2.69, "HSE06": 2.78, "DD-PBE0": 2.79, "HISS": 2.87, "HSE06, relaxed": 2.8}, {"member": "cell 3, site 139", "r²SCAN": 3.09, "HSE06": 3.29, "DD-PBE0": 3.38, "HISS": 3.68, "HSE06, relaxed": 3.27}, {"member": "cell 4, site 139", "r²SCAN": 2.7, "HSE06": 2.77, "DD-PBE0": 2.74, "HISS": 2.74, "HSE06, relaxed": 2.77}, {"member": "cell 5, site 112", "note": "Its defect led to a lower form of the cell.", "r²SCAN": 1.03, "HSE06": 1.04, "DD-PBE0": 1.02, "HISS": 1.0, "HSE06, relaxed": 1.05}, {"member": "cell 6, site 122", "r²SCAN": 1.83, "HSE06": 1.87, "DD-PBE0": 1.85, "HISS": 1.83, "HSE06, relaxed": 1.87}, {"member": "cell 7, site 85", "r²SCAN": 0.89, "HSE06": 0.91, "DD-PBE0": 0.93, "HISS": 0.95, "HSE06, relaxed": 0.91}], "agreement": {"margin": 0.05, "all methods": {"on_each_member's_sign": {"agree": 7, "disagree": 0}, "on_each_pair's_order": {"agree": 19, "disagree": 0, "too_close_to_tell": 2}}, "HSE06 against r²SCAN": {"on_each_member's_sign": {"agree": 7, "disagree": 0}, "on_each_pair's_order": {"agree": 20, "disagree": 0, "too_close_to_tell": 1}, "mean_difference": 0.08, "mean_absolute_difference_as_percent_of_the_mean_size": 3.9, "mean_absolute_difference_in_changes_between_members_as_percent_of_their_mean_size": 7.8}, "DD-PBE0 against r²SCAN": {"on_each_member's_sign": {"agree": 7, "disagree": 0}, "on_each_pair's_order": {"agree": 20, "disagree": 0, "too_close_to_tell": 1}, "mean_difference": 0.0886, "mean_absolute_difference_as_percent_of_the_mean_size": 4.4, "mean_absolute_difference_in_changes_between_members_as_percent_of_their_mean_size": 11.1}, "HISS against r²SCAN": {"on_each_member's_sign": {"agree": 7, "disagree": 0}, "on_each_pair's_order": {"agree": 19, "disagree": 0, "too_close_to_tell": 2}, "mean_difference": 0.147, "mean_absolute_difference_as_percent_of_the_mean_size": 7.6, "mean_absolute_difference_in_changes_between_members_as_percent_of_their_mean_size": 22.0}, "HSE06, relaxed against r²SCAN": {"on_each_member's_sign": {"agree": 7, "disagree": 0}, "on_each_pair's_order": {"agree": 20, "disagree": 0, "too_close_to_tell": 1}, "mean_difference": 0.0814, "mean_absolute_difference_as_percent_of_the_mean_size": 4.0, "mean_absolute_difference_in_changes_between_members_as_percent_of_their_mean_size": 7.1}}}, {"quantity": "the formation energy at charge 0, in eV", "methods_and_checks": ["Plane-wave PAW DFT in our DFT code, in periodic amorphous cells of about 72 metal atoms that a learned potential quenched and r²SCAN relaxed. r²SCAN found the structures, and the hybrids are single points there. DD-PBE0 has 1/ε∞ of exact exchange, and HISS is a double range-separated hybrid. Each site is an O that was chosen beside its cell's widest void. \"HSE06, relaxed\" is no single point, but has each structure converged again in HSE06. At each charge DFT relaxed starting structures about the site. Where a first round of those gave a form of the wanted sort, with an even number of electrons, a learned potential proposed more. The lowest form of that sort was taken, which needn't be the lowest in the cell. Where hops were searched, it then settled, step by step, into any lower minimum that it reaches with its charge kept, either over less than 0.2 eV or, if that minimum is no hop away, by a way no higher than its lowest hop. The film wasn't annealed about it. Only whole, neutral N₂ was searched. The first starts lay within about 3.5 Å of the chosen O, and were followed wherever they relaxed to. No dispersion correction was added, which would lower a molecule's energy in the film. Its turning and rattling are treated as harmonic vibrations, which is crude in a wide void. A formation energy counts from the free molecule at rest. A site that has no such form, as one that traps nothing, has no value. At 30 sites of ten such defects in three compositions, r²SCAN's search was repeated with up to twice the starts and other random shakes. Of their 55 forms, 51 kept their energy within 0.05 eV. The other four differed by 0.3 to 0.5 eV (20 to 35% of r²SCAN's mean gap), two each way, so a search can miss a lower form. In cells four times as large, relaxed again in r²SCAN at the lower cutoff and with no new search, 55 formation energies moved by 0.13 eV, and 39 levels by 0.12 (root mean squares; both about 9% of that gap). Those of charged added O, of two holes and of two trapped electrons moved by up to 0.5. At the same structures, 16 r²SCAN levels differed in VASP by 0.04 eV, and 47 formation energies by 0.08 (root mean squares; 3 and 6% of that gap). No energy or level of this defect in an amorphous film was compared with a measurement, so those and their trends with composition are unchecked."], "members": [{"member": "cell 1, site 104", "r²SCAN": 0.96, "HSE06": 1.33, "DD-PBE0": 1.29, "HISS": 1.22, "HSE06, relaxed": 1.32}, {"member": "cell 2, site 126", "r²SCAN": 0.7, "HSE06": 1.06, "DD-PBE0": 1.02, "HISS": 0.92, "HSE06, relaxed": 1.06}, {"member": "cell 3, site 139", "r²SCAN": 1.1, "HSE06": 1.41, "DD-PBE0": 1.33, "HISS": 1.16, "HSE06, relaxed": 1.42}, {"member": "cell 4, site 139", "r²SCAN": 0.49, "HSE06": 0.86, "DD-PBE0": 0.82, "HISS": 0.72, "HSE06, relaxed": 0.85}, {"member": "cell 5, site 112", "r²SCAN": 0.61, "HSE06": 0.96, "DD-PBE0": 0.92, "HISS": 0.82, "HSE06, relaxed": 0.96}, {"member": "cell 6, site 122", "r²SCAN": 0.47, "HSE06": 0.79, "DD-PBE0": 0.74, "HISS": 0.6, "HSE06, relaxed": 0.79}, {"member": "cell 7, site 85", "r²SCAN": 1.05, "HSE06": 1.39, "DD-PBE0": 1.3, "HISS": 1.13, "HSE06, relaxed": 1.38}, {"member": "cell 8, site 106", "r²SCAN": 0.52, "HSE06": 0.85, "DD-PBE0": 0.82, "HISS": 0.75, "HSE06, relaxed": 0.84}], "agreement": {"margin": 0.05, "all methods": {"on_each_member's_sign": {"agree": 8, "disagree": 0}, "on_each_pair's_order": {"agree": 22, "disagree": 2, "too_close_to_tell": 4}}, "HSE06 against r²SCAN": {"on_each_member's_sign": {"agree": 8, "disagree": 0}, "on_each_pair's_order": {"agree": 24, "disagree": 0, "too_close_to_tell": 4}, "mean_difference": 0.344, "mean_absolute_difference_as_percent_of_the_mean_size": 46.6, "mean_absolute_difference_in_changes_between_members_as_percent_of_their_mean_size": 8.9}, "DD-PBE0 against r²SCAN": {"on_each_member's_sign": {"agree": 8, "disagree": 0}, "on_each_pair's_order": {"agree": 22, "disagree": 0, "too_close_to_tell": 6}, "mean_difference": 0.292, "mean_absolute_difference_as_percent_of_the_mean_size": 39.7, "mean_absolute_difference_in_changes_between_members_as_percent_of_their_mean_size": 14.6}, "HISS against r²SCAN": {"on_each_member's_sign": {"agree": 8, "disagree": 0}, "on_each_pair's_order": {"agree": 22, "disagree": 2, "too_close_to_tell": 4}, "mean_difference": 0.177, "mean_absolute_difference_as_percent_of_the_mean_size": 24.1, "mean_absolute_difference_in_changes_between_members_as_percent_of_their_mean_size": 28.5}, "HSE06, relaxed against r²SCAN": {"on_each_member's_sign": {"agree": 8, "disagree": 0}, "on_each_pair's_order": {"agree": 24, "disagree": 0, "too_close_to_tell": 4}, "mean_difference": 0.34, "mean_absolute_difference_as_percent_of_the_mean_size": 46.1, "mean_absolute_difference_in_changes_between_members_as_percent_of_their_mean_size": 7.2}}}]}